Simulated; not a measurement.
{"formula": "Hf5Rh6Au", "space_group": "Immm", "property": "orbital make-up of the electronic states", "method": {"name": "r²SCAN, with Löwdin's projections of the states", "program": "our DFT code", "known_error": "In our tests on 61 crystals, our DFT code and VASP agreed within 0.05 eV on a centre and 1 point on a share nine times in ten, but another choice of orbitals often changes a share by 10 to 60% of itself, and typically moves a centre by 0.1 eV, or by 0.3 for an early metal's d and 0.7 for a metal's p."}, "notes": ["Our DFT code projects the states on free atoms' orbitals, made orthogonal by Löwdin's method, and our own script averages over energy, so counts and shares are approximate.", "A shell's centre is the mean energy of the middle 80% of its filled states, over all its element's atoms, and its marks are the means around their 10% and 90% points. Its count includes its share of the bonds, so a formally empty shell has one too.", "Energies are from the Fermi level, and states are counted down to −12 eV, or −17 for Hf 5d. A shell may have gaps between its marks, so its centre is a mean and needn't be a level. Weight in a distant band can pull a mark far out, and the centre too.", "Densities of states are of both spins, and are converged to about 5%, except beside narrow peaks and in dips. Those at the Fermi level are averaged over about 0.1 eV, so beside a steep edge they take in its tail.", "The rest of the states lies in shells that aren't named, such as most elements' outer s, or in no orbital, as between the atoms. Most metals' empty p shells aren't projected on, so their neighbours' counts and shares take in part of that weight.", "These states are calculated without spin–orbit coupling, which would split Au 5d and Hf 5d."], "values": {"filled_shells": {"Hf 5d": {"electrons_per_atom": 2.8, "centre_eV": -3.39, "lower_mark_eV": -5.5, "upper_mark_eV": -0.8}, "Rh 4d": {"electrons_per_atom": 8.3, "centre_eV": -3.27, "lower_mark_eV": -5.0, "upper_mark_eV": -1.7}, "Au 5d": {"electrons_per_atom": 9.6, "centre_eV": -5.29, "lower_mark_eV": -6.1, "upper_mark_eV": -2.8}}, "states_at_the_fermi_level_per_eV_per_atom": 0.49, "mean_states_per_eV_per_atom_in_ranges_from_the_fermi_level": {"−1.5 to 0 eV": 0.41, "−0.3 to 0 eV": 0.45, "0 to 0.3 eV": 0.58, "0 to 1.5 eV": 0.84}, "shares_at_the_fermi_level_percent": {"Hf 5d": 42, "Rh 4d": 37, "Au 5d": 1, "the rest": 20}, "states_at_the_fermi_level_per_eV_per_atom_of_its_element": {"Hf 5d": 0.49, "Rh 4d": 0.36, "Au 5d": 0.087}}, "structure": {"cell": {"a": 4.452, "b": 6.922, "c": 13.114}, "sites": [["Hf", "2a", 0, 0, 0], ["Hf", "4i", 0, 0, 0.3543], ["Hf", "4j", 0.5, 0, 0.1765], ["Rh", "4h", 0, 0.2807, 0.5], ["Rh", "8l", 0, 0.2303, 0.1717], ["Au", "2d", 0.5, 0, 0.5]], "relaxed_in": "r²SCAN", "starting_structure": "a guess, made by putting other elements into another crystal's structure, and relaxing or resizing it with learned potentials"}, "ground_state": {"method": "r²SCAN", "program": "our DFT code", "energy_above_hull_meV_per_atom": 17, "magnetic_order": "none"}, "notes_on_the_results": {"notes": ["Within 1.5 eV of the Fermi level the density of states, per eV and atom and averaged over about 0.1 eV, is highest (1.22) at +1.40 eV. Within 1.5 eV of the Fermi level it is lowest (0.30) at −0.90 eV."]}, "run_times": {"this_property": ["Our DFT code, r²SCAN single point with density of states (12 atoms, 9×9×9 k-mesh, 16×16×16 k-mesh for the density of states): 87 s on 16 vCPUs (AMD EPYC)."]}}